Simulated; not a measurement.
{"material": "F-43m GaSb(110) on R-3m RbNdS₂(10-14)", "family": "junctions of semiconductors and insulators", "design": {"substrate": "RbNdS2", "film": "GaSb", "fit": 1}, "method": "One abrupt interface between two stoichiometric slabs in vacuum, at 0 K, with the film strained to the substrate. Indices are on the axes of each space group's standard setting. Each crystal was relaxed beforehand in r²SCAN+rVV10 in VASP. The learned potential PET-MAD ranked its faces and endings, and with D3 chose the arrangement, and but for magnetic metals and some other magnets set the film's thinning and inner displacements and each slab's far face, which DFT holds as they are. r²SCAN+rVV10 in our DFT code (PAW, 480 eV, dipole correction) relaxed up to 6 Å on each side of the interface, and the same atoms of each slab alone, for up to three pairs of endings. The values are those of the pair with the highest work of separation less the cost of its two cuts, which is the potential's less what the bare slabs gain in DFT. Band edges are those of the unstrained bulk crystals in HSE06, plus any spin–orbit shift from r²SCAN in VASP, lined up by the atoms' potentials in each slab's middle, and followed to the interface along any field there.", "check_against_measurements": {"summary": "The valence offsets were compared with published measurements on 103 pairs, whatever face was measured, and the conduction offsets on 40, many of them derived from measured gaps. They were 0.91 and 0.93 eV off (root mean square). Half of the valence offsets were within 0.38 eV, but 19 missed by over 1 eV, and the worst by 3.9 eV. Sorted afterwards, those with a face that is said to be made neutral by a partly filled plane, or with a warning of a field, did no better than predicting no change, and those with a gap of over 6 eV were about 1.2 eV off. The work and the dipole are unchecked. About a fifth of the library was added after this comparison: most of its magnets, ordered alloys and semimetals, every crystal of over 24 atoms, and those with Pr, Nd or a noble gas.", "properties": {"valence offset": {"bar": "missed, with a mean error in a change of 0.92 eV, against a bar of 0.35 and 1.76 for predicting no change", "least_change_taken_as_resolved": "0.95 eV"}, "conduction offset": {"bar": "missed, with a mean error in a change of 0.70 eV, against a bar of 0.35 and 1.42 for predicting no change", "least_change_taken_as_resolved": "0.95 eV"}}}, "known_limit": "Our DFT code often warns that a k-mesh, which is shifted off Γ, lacks the crystal's symmetry. For 107 bulk crystals with that warning, the HSE06 gaps were within 0.1 eV of VASP's. Its effect on the slabs is untested.", "warnings": ["The 4f electrons of Nd are held in the core, as for a trivalent atom, by pslibrary's PAW files with an added f projector that was set by agreement with VASP.", "In real RbNdS₂, 4f levels can lie inside this gap, which may then be narrower, and neither code has them.", "Nothing tests how far the two crystals would react in time, or whether this interface could be grown. Other faces, endings or oxygen contents can give very different values."], "substrate": {"formula": "RbNdS2", "space_group": "R-3m", "lattice_lengths_A": [4.196, 4.196, 22.913], "face": "(10-14)", "cells_in_the_ending": 1, "outer_planes_before_relaxing": "RbNdS, S at 0.4 Å", "on_the_relaxed_bare_face": "each element's outermost atom lies at a depth of 0.0 Å for Rb, 0.0 Å for S and 0.4 Å for Nd", "hse06_gap_eV": 3.08, "r2scan_rvv10_gap_without_spin_orbit_coupling_eV": 2.53, "spin_orbit_coupling_included": true, "bare_ionisation_energy_eV": 5.21, "bare_electron_affinity_eV": 2.14}, "film": {"formula": "GaSb", "space_group": "F-43m", "lattice_lengths_A": [6.11, 6.11, 6.11], "face": "(110)", "cells_in_the_ending": 1, "outer_planes_before_relaxing": "GaSb, GaSb at 2.2 Å", "on_the_relaxed_bare_face": "each element's outermost atom lies at a depth of 0.0 Å for Sb and 0.8 Å for Ga", "note": "The lattice lengths are the unstrained crystal's, and the bare levels the strained film's.", "hse06_gap_eV": 0.61, "r2scan_rvv10_gap_without_spin_orbit_coupling_eV": 0.49, "spin_orbit_coupling_included": true, "bare_ionisation_energy_eV": 4.51, "bare_electron_affinity_eV": 3.89}, "fit": "3 cells of GaSb(110) on 2 of RbNdS₂(10-14), with [1-10] along [1-210], in 75.9 Å² and 114 atoms; the film is strained by −1.3% and −2.9% in the plane and +1.2% along its normal", "values": {"valence_offset_eV": 1.81, "conduction_offset_eV": -0.66, "work_of_separation_J_per_m2": 0.4, "shortest_distance_across_A": 2.4, "interface_dipole_eV": 1.1, "alignment": "straddling (type I), with the lower conduction edge in GaSb and the higher valence edge in GaSb"}, "standard_errors": {}, "definitions": {"valence_offset_eV": "The film's valence edge less the substrate's.", "conduction_offset_eV": "The film's conduction edge less the substrate's.", "work_of_separation_J_per_m2": "The energy to part the interface into two relaxed slabs, with the film still strained.", "shortest_distance_across_A": "The shortest distance between an atom of the substrate and one of the film.", "interface_dipole_eV": "How far joining raises the film's levels against the substrate's, from where a common vacuum level puts them."}, "search": ["the learned potential PET-MAD, with D3's dispersion, relaxed 32 placings, and has a work of separation of 0.37 J/m² for this one", "RbNdS₂ ends, before relaxing and in one cell of its face, in RbNdS, S at 0.4 Å", "GaSb ends, before relaxing and in one cell of its face, in GaSb, GaSb at 2.2 Å", "the potential has no spin, and was given La in place of Nd"], "other_endings": [], "bonding": "shortest distance across 2.40 Å (Ga–S, the film's atom first); contacts within 1.17 times their covalent radii and 0.7 Å of both atoms' shortest: Ga–S 1.3 per nm² at 2.40 Å, Sb–Rb 2.6 per nm² at 3.37–3.92 Å, Sb–Nd 2.6 per nm² at 3.45–3.48 Å", "structure": {"cell_A": [[4.196, 0.0, 0.0], [0.0, 18.089, 0.0], [0.0, 0.0, 56.0]], "symbols": "S Rb Nd S S Rb Nd S S Rb Nd S S Rb Nd S S Rb Nd S S Rb Nd S S Rb Nd S S Rb Nd S S Rb Nd S S Rb Nd S S Rb Nd S S Rb Nd S Ga Sb Ga Sb Ga Sb Ga Sb Ga Sb Ga Sb Ga Sb Ga Sb Ga Sb Ga Sb Ga Sb Ga Sb Ga Sb Ga Sb Ga Sb Ga Sb Ga Sb Ga Sb Ga Sb Ga Sb Ga Sb Ga Sb Ga Sb Ga Sb Ga Sb Ga Sb Ga Sb Ga Sb Ga Sb Ga Sb Ga Sb Ga Sb Ga Sb", "substrate_atoms": 48, "positions_from_the_learned_potential_A": [[0.0, 1.72, 7.38], [2.1, 8.16, 7.39], [2.1, 3.55, 7.69], [0.0, 5.56, 7.74], [2.1, 3.72, 10.5], [0.0, 1.15, 10.65], [4.19, 5.73, 10.63], [2.1, 7.67, 10.82], [0.0, 5.79, 13.56], [2.1, 3.21, 13.77], [2.1, 7.73, 13.77], [4.2, 0.62, 13.98], [2.1, 7.74, 16.63], [4.2, 5.15, 16.84], [4.2, 0.63, 16.84], [2.1, 2.57, 17.04], [4.19, 0.7, 19.77], [2.1, 7.16, 19.99], [2.1, 2.64, 20.0], [4.19, 4.66, 20.39], [2.09, 2.57, 22.85], [0.0, 0.0, 23.35], [4.19, 4.43, 23.28], [2.08, 6.27, 24.09], [0.0, 10.76, 7.38], [2.1, 17.2, 7.39], [2.1, 12.59, 7.69], [0.0, 14.61, 7.74], [2.1, 12.76, 10.5], [0.0, 10.2, 10.65], [4.19, 14.78, 10.63], [2.1, 16.72, 10.82], [0.0, 14.84, 13.56], [2.1, 12.25, 13.77], [2.1, 16.77, 13.77], [4.2, 9.66, 13.98], [2.1, 16.78, 16.63], [4.2, 14.2, 16.84], [4.2, 9.67, 16.84], [2.1, 11.61, 17.04], [0.0, 9.67, 19.76], [2.09, 16.22, 19.9], [2.1, 11.68, 19.97], [0.0, 13.64, 20.07], [2.11, 11.78, 22.81], [0.04, 9.25, 23.02], [0.01, 13.81, 22.94], [2.1, 15.65, 23.04], [2.07, 13.44, 47.81], [4.17, 14.74, 48.62], [4.18, 15.95, 46.24], [2.08, 17.52, 46.09], [2.08, 12.99, 43.93], [4.18, 14.54, 43.97], [4.18, 15.99, 41.77], [2.08, 17.54, 41.76], [2.08, 12.97, 39.58], [4.17, 14.52, 39.58], [4.18, 15.99, 37.39], [2.08, 17.54, 37.39], [2.08, 12.97, 35.21], [4.17, 14.52, 35.21], [4.18, 15.99, 33.02], [2.08, 17.54, 33.02], [2.08, 12.98, 30.86], [4.18, 14.53, 30.83], [4.19, 15.96, 28.6], [2.09, 17.52, 28.71], [2.07, 13.33, 27.01], [4.17, 14.67, 26.28], [2.07, 1.38, 47.81], [4.17, 2.68, 48.62], [4.18, 3.89, 46.24], [2.08, 5.46, 46.09], [2.08, 0.93, 43.93], [4.18, 2.48, 43.97], [4.18, 3.93, 41.77], [2.08, 5.48, 41.76], [2.08, 0.92, 39.58], [4.17, 2.46, 39.58], [4.18, 3.93, 37.39], [2.08, 5.48, 37.39], [2.08, 0.92, 35.21], [4.17, 2.46, 35.21], [4.18, 3.93, 33.02], [2.08, 5.48, 33.02], [2.08, 0.96, 30.88], [4.18, 2.51, 30.8], [4.17, 4.0, 28.59], [2.08, 5.54, 28.47], [2.07, 1.31, 26.95], [4.17, 2.62, 26.26], [2.07, 7.41, 47.81], [4.17, 8.71, 48.62], [4.18, 9.92, 46.24], [2.08, 11.49, 46.09], [2.08, 6.96, 43.93], [4.18, 8.51, 43.97], [4.18, 9.96, 41.77], [2.08, 11.51, 41.76], [2.08, 6.94, 39.58], [4.17, 8.49, 39.58], [4.18, 9.96, 37.39], [2.08, 11.51, 37.39], [2.08, 6.94, 35.21], [4.17, 8.49, 35.21], [4.18, 9.96, 33.02], [2.08, 11.51, 33.02], [2.08, 6.89, 30.77], [4.18, 8.44, 30.87], [4.18, 9.86, 28.67], [2.08, 11.43, 28.76], [2.07, 7.22, 26.3], [4.17, 8.77, 26.36]], "relaxed_positions_A": [[0.0, 1.72, 7.38], [2.1, 8.16, 7.39], [2.1, 3.55, 7.69], [0.0, 5.56, 7.74], [2.1, 3.72, 10.5], [0.0, 1.15, 10.65], [4.19, 5.73, 10.63], [2.1, 7.67, 10.82], [0.0, 5.79, 13.56], [2.1, 3.21, 13.77], [2.1, 7.73, 13.77], [4.2, 0.62, 13.98], [2.1, 7.74, 16.63], [4.2, 5.15, 16.84], [4.2, 0.63, 16.84], [2.1, 2.57, 17.04], [4.19, 0.71, 19.72], [2.1, 7.14, 19.96], [2.09, 2.59, 19.96], [4.19, 4.6, 20.33], [2.09, 2.53, 22.78], [-0.0, -0.04, 23.3], [4.19, 4.36, 23.16], [2.09, 6.18, 24.0], [0.0, 10.76, 7.38], [2.1, 17.2, 7.39], [2.1, 12.59, 7.69], [0.0, 14.61, 7.74], [2.1, 12.76, 10.5], [0.0, 10.2, 10.65], [4.19, 14.78, 10.63], [2.1, 16.72, 10.82], [0.0, 14.84, 13.56], [2.1, 12.25, 13.77], [2.1, 16.77, 13.77], [4.2, 9.66, 13.98], [2.1, 16.78, 16.63], [4.2, 14.2, 16.84], [4.2, 9.67, 16.84], [2.1, 11.61, 17.04], [0.0, 9.68, 19.71], [2.1, 16.21, 19.87], [2.1, 11.65, 19.92], [0.0, 13.58, 20.02], [2.1, 11.77, 22.74], [0.01, 9.25, 22.96], [0.0, 13.76, 22.81], [2.1, 15.56, 22.96], [2.08, 13.4, 47.75], [4.17, 14.7, 48.56], [4.18, 15.91, 46.18], [2.08, 17.48, 46.03], [2.08, 12.94, 43.87], [4.18, 14.5, 43.91], [4.18, 15.94, 41.7], [2.08, 17.49, 41.7], [2.08, 12.93, 39.52], [4.18, 14.47, 39.52], [4.18, 15.94, 37.33], [2.08, 17.49, 37.33], [2.08, 12.93, 35.14], [4.18, 14.47, 35.14], [4.18, 15.94, 32.96], [2.08, 17.49, 32.96], [2.08, 12.95, 30.8], [4.18, 14.5, 30.75], [4.18, 15.92, 28.51], [2.08, 17.5, 28.63], [2.08, 13.26, 26.96], [4.18, 14.6, 26.19], [2.08, 1.34, 47.75], [4.17, 2.64, 48.56], [4.18, 3.85, 46.18], [2.08, 5.42, 46.03], [2.08, 0.88, 43.87], [4.18, 2.44, 43.91], [4.18, 3.88, 41.7], [2.08, 5.43, 41.7], [2.08, 0.87, 39.52], [4.18, 2.41, 39.52], [4.18, 3.88, 37.33], [2.08, 5.43, 37.33], [2.08, 0.87, 35.14], [4.18, 2.41, 35.14], [4.18, 3.88, 32.96], [2.08, 5.43, 32.96], [2.08, 0.91, 30.82], [4.18, 2.46, 30.73], [4.18, 3.96, 28.53], [2.08, 5.51, 28.4], [2.08, 1.33, 26.89], [4.18, 2.65, 26.15], [2.08, 7.37, 47.75], [4.17, 8.67, 48.56], [4.18, 9.88, 46.18], [2.08, 11.45, 46.03], [2.08, 6.91, 43.87], [4.18, 8.47, 43.91], [4.18, 9.91, 41.7], [2.08, 11.46, 41.7], [2.08, 6.9, 39.52], [4.18, 8.44, 39.52], [4.18, 9.91, 37.33], [2.08, 11.46, 37.33], [2.08, 6.9, 35.14], [4.18, 8.44, 35.14], [4.18, 9.91, 32.96], [2.08, 11.46, 32.96], [2.08, 6.85, 30.71], [4.18, 8.39, 30.81], [4.18, 9.8, 28.61], [2.08, 11.36, 28.71], [2.08, 7.14, 26.2], [4.18, 8.69, 26.29]], "largest_force_eV_per_A": 0.04}, "run_times": ["structure search with the learned potential PET-MAD and D3 (114 atoms): 204 s on 16 vCPUs (AMD EPYC).", "r²SCAN+rVV10 potentials and edges of a bulk crystal in our DFT code, 2 runs (2 to 4 atoms): 4 to 6 s each on 16 vCPUs (AMD EPYC).", "HSE06 band edges of a bulk crystal in our DFT code (4 atoms): 14 s on 16 vCPUs (AMD EPYC).", "HSE06 band edges of a bulk crystal in our DFT code (2 atoms): 8 s on 16 vCPUs (AMD EPYC).", "r²SCAN+rVV10 relaxation of a slab in our DFT code, 3 runs (48 to 114 atoms): 79 to 528 s each on 16 vCPUs (AMD EPYC).", "r²SCAN+rVV10 single point of a slab in our DFT code, 3 runs (48 to 114 atoms): 42 to 241 s each on 16 vCPUs (AMD EPYC, Intel Xeon)."]}